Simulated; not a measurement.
{"film": "amorphous Ga–Zn oxide (Ga:Zn = 5:1)", "defect": "one H in an oxygen vacancy", "series": "Single H atoms in oxygen vacancies in amorphous Ga–Zn oxide (Ga:Zn = 5:1), from site to site", "method": "Plane-wave PAW DFT in our DFT code, at the one k-point (¼, ¼, ¼) and at the film's own fixed lattice. r²SCAN found the structures, with the middle of a smooth cutoff at 330 eV in the searches and then at 540 eV. HSE06, DD-PBE0 and HISS are single points at those structures, at 510 eV. DD-PBE0 has 1/ε∞ = 0.309 of exact exchange, by the film's calculated ε∞, and HISS is a double range-separated hybrid. An even number of electrons was relaxed without spin, and then tested for a lower magnetic state in r²SCAN, but in the hybrids only at saddles with a narrow gap. \"HSE06, relaxed\" is no single point, but has each structure converged again in HSE06. At each charge DFT relaxed starting structures about the site, and for a full shell that stayed there a learned potential proposed more. The lowest form at the site was taken, which needn't be the lowest in the cell. Where hops were searched, it then settled, step by step, into any lower minimum that it reaches with its electrons kept, either over less than 0.2 eV or, if that minimum is no hop away, by a way no higher than its lowest hop. Values are for the settled form unless they say otherwise. Only forms with the H on metal were searched, and a hydroxyl beside trapped electrons may lie lower. Further electrons count as the defect's if a metal within 4.2 Å of the H has a good share of them, so their trap may be a new bond beside it. Some starts at −1 moved metals or an O by 1 to 3 Å to make room for one, and how fast such a form arises is unknown. The learned potential followed up only the first round of those starts, and only where that gave a new or lower form. A hop moves an O or H by over 1.5 Å to another site, or changes what an H is bonded to. It keeps any trapped electrons at every minimum and saddle on its way, and in r²SCAN has a barrier back of at least 0.15 eV. Its barrier is r²SCAN's highest saddle over the start, with no zero-point energy or correction for images. Where it has several, those within 0.1 eV of that one were tested too, and some lower ones, as where its prefactor is large. Its rate adds the waiting time over any of them that lengthens the wait by a quarter or more in some method. An untested one may still be the slowest. A rate is along that one way, and counts no time in any minimum but the start. A hop's end may fall further. A single hop may be undone, so these aren't the activation energies of diffusion. Climbing-image nudged elastic bands (NEBs) ran towards the likeliest neighbouring minima. A saddle was sought at each hump, and any that converged was relaxed down both sides, until saddles, or NEBs with no hump, joined the two ends, or a few rounds had run. The lowest hops found are given, with each sort of end in turn. Rates are from harmonic transition-state theory with quantum modes and no thermal expansion, times Skodje and Truhlar's tunnelling factor for a parabolic barrier. A prefactor is one saddle's rate divided by exp(−barrier/kT), so it includes the zero-point energy, which the barrier leaves out. Every method's rate has r²SCAN's prefactor, in which any other mode within 15 cm⁻¹ of zero counts as 15. The modes are the whole cell's, at the lower cutoff. Structures and charges are r²SCAN's. In, Ga and Zn count as bonded to O within 2.65, 2.35 and 2.5 Å, and to H within 2.45, 2.2 and 2.25. A bond to O is broken or made if it passes that by 0.15 Å on both sides. Coordinates are in Å from the O, the vacant site, the H or the middle of two H.", "film's_making": "The film is modelled by 8 cubic, periodic and stoichiometric cells of 174 atoms, with no surface and no hydrogen of their own. A learned potential cooled each from a melt, at 10 K/ps from 1,900 to 700 K, at no pressure. r²SCAN relaxed the cells to zero pressure, though a cube keeps a shear stress of about 1 GPa, and aged them: it put a vacancy (neutral, and +2) or a proton at each O, or a hydride beside each metal atom, relaxed, undid that and relaxed again, and kept any form that was over 0.04 eV lower with no O–O or metal–metal bond. A wider search can still find lower ones. A sputtered or ALD film isn't made so, and its structure may differ.", "known_errors": "At 34 sites r²SCAN's search was repeated with twice the effort and another seed. Of their 50 lowest barriers, 37 stayed within 0.05 eV. The rest moved by a median of 24%, and three several-fold, mostly as the defect began in another form. At the full cutoff and with opposite finite differences, 12 hops' r²SCAN prefactors moved by 0.08 of a decade (root mean square; 20%), but the harmonic approximation itself wasn't tested. Converged again in cells eight times as large, in r²SCAN at the lower cutoff, 61 barriers moved by 0.10 eV (root mean square; 12% of their mean), and most where the defect rearranges the film widely. Nine more had saddles whose filled level lay over r²SCAN's conduction edge or within 0.3 eV of it, and at least four of those ionised. Even with their electrons kept at the defect, the nine fell by 25% on average (17% in HSE06 at those structures), and two by over 75%. At the same structures, 31 r²SCAN barriers differed in VASP by 0.05 eV (root mean square; 6%). Against the RPA at the same structures, 36 barriers of defects with H were on average 12% lower in r²SCAN, and 7 to 8% in HSE06 and DD-PBE0, while HISS's scattered by 12%. For 24 of bare vacancies, the root mean square difference was 5% in HSE06 and DD-PBE0, 10% in r²SCAN and 14% in HISS.", "lab_check": "We found no measured barrier or rate that is known to be this defect's, so these values are unchecked. Models of films' anneals and transistors' drift that were built on like calculations have missed their tests against measurements.", "cell": {"atoms": "Ga60 Zn12 O102", "side_Å": 12.83, "film's_density_g/cm³": 5.2}, "site": "cell 5, site 133 (Ga2Zn), an O that was chosen at random, apart from its cell's others", "charges": [{"charge": "+1", "start": {"vacant_O_site_in_the_perfect_film": {"its_metals_(and_how_many_O_each_has)": "Ga at 1.81 Å (4 O), Ga at 1.92 Å (5 O), Zn at 2.02 Å (4 O)", "Bader_charge_e": -1.32, "electron's_potential_energy_over_the_mean_at_O_eV": 0.44}, "hydrogen_is": "H on metal", "hydrogen": [{"nearest_O_Å": 2.53, "its_metals": "Ga at 1.56 Å (3 O)", "Bader_charge_e": -0.42}]}, "search": "50 relaxations at neighbouring places, 35 NEBs and 35 saddles", "hops": [{"hop": "from H on metal to a hydroxyl", "saddles_on_the_way": 1, "H_moves_Å": [2.82], "film's_change": {"furthest_move": "Zn by 0.77 Å", "move_over_0.5_Å": "1 Zn", "bonds_broken": "1 Zn–O", "bonds_made": "1 Zn–O"}, "saddle": {"its_unstable_mode_moves_most": "H", "hydrogen": [{"nearest_O_Å": 1.252, "next_O_Å": 2.44, "between_those_O_Å": 2.89, "nearest_O's_metals": "Ga at 1.86 Å (4 O), Ga at 1.88 Å (5 O)", "Bader_charge_e": 0.16}], "atoms_within_3.5_Å_of_the_moving_H_xyz": "H 0.00 0.00 0.00; O -0.14 -0.48 -1.15; Ga 0.01 1.34 1.19; Ga 1.63 -1.10 -1.06; Ga -1.01 1.03 -1.79; O -1.55 1.88 -0.25; Zn -0.07 -2.15 1.39; O 1.44 -2.41 0.25; O -1.95 -2.28 0.90; O 3.20 -0.34 -0.16; O -0.92 1.24 2.85; O 2.18 1.24 2.31; O 0.76 3.14 1.13", "imaginary_wavenumber_cm⁻¹": 1051}, "end": {"hydrogen_is": "a hydroxyl", "hydrogen": [{"nearest_O_Å": 0.98, "next_O_Å": 2.15, "between_those_O_Å": 3.08, "nearest_O's_metals": "Ga at 1.92 Å (4 O), Ga at 2.08 Å (5 O), Zn at 2.36 Å (5 O)", "Bader_charge_e": 0.61}], "trapped_electrons": {"of_the_highest_filled_level": "Ga with 3 O has 32% (and gains 0.94 e), Zn with 3 O has 11% (and gains 0.19 e)", "closest_of_those_metals": "Ga–Zn at 2.76 Å, against 3.35 in the perfect film"}}, "end_over_the_start_eV": {"r²SCAN": 0.67, "HSE06": 0.67, "DD-PBE0": 0.76, "HISS": 0.91, "HSE06, relaxed": 0.67}, "barrier_eV": {"r²SCAN": 1.4, "HSE06": 1.44, "DD-PBE0": 1.51, "HISS": 1.64, "HSE06, relaxed": 1.44}, "barrier's_range_across_methods": {"eV": 0.25, "percent_of_their_mean": 17}, "zero-point_change_eV": -0.09, "rates": {"100 °C": {"prefactor_THz": 970.0, "log10_of_the_rate_per_second": {"r²SCAN": -3.9, "HSE06": -4.5, "DD-PBE0": -5.5, "HISS": -7.2, "HSE06, relaxed": -4.5}, "range_in_decades": 3.3, "H's_rate_over_D's": 2.9}, "250 °C": {"prefactor_THz": 410.0, "log10_of_the_rate_per_second": {"r²SCAN": 1.2, "HSE06": 0.7, "DD-PBE0": 0.0, "HISS": -1.2, "HSE06, relaxed": 0.7}, "range_in_decades": 2.4, "H's_rate_over_D's": 2.0}, "400 °C": {"prefactor_THz": 290.0, "log10_of_the_rate_per_second": {"r²SCAN": 4.0, "HSE06": 3.7, "DD-PBE0": 3.1, "HISS": 2.2, "HSE06, relaxed": 3.7}, "range_in_decades": 1.8, "H's_rate_over_D's": 1.7}}}, {"hop": "from H on metal to a hydroxyl", "saddles_on_the_way": 2, "H_moves_Å": [2.25], "film's_change": {"furthest_move": "Ga by 1.06 Å", "move_over_0.5_Å": "1 Ga, 3 O and 2 Zn", "bonds_broken": "3 Ga–O and 1 Zn–O", "bonds_made": "4 Ga–O and 2 Zn–O"}, "saddle": {"its_unstable_mode_moves_most": "H", "hydrogen": [{"nearest_O_Å": 1.291, "next_O_Å": 2.57, "between_those_O_Å": 2.82, "nearest_O's_metals": "Ga at 1.88 Å (4 O), Ga at 1.91 Å (4 O), Zn at 2.08 Å (4 O)", "Bader_charge_e": 0.14}], "atoms_within_3.5_Å_of_the_moving_H_xyz": "H 0.00 0.00 0.00; O 0.99 0.42 0.71; Ga -1.48 0.72 -0.50; Ga 2.27 -0.84 0.15; Ga 1.25 2.11 -0.12; O -0.58 2.47 -0.40; O -2.29 0.51 1.27; O 1.89 -1.06 -1.69; Ga 0.21 -1.74 -2.32; Zn 1.24 0.28 2.77; O 1.78 -2.22 1.22; Zn -1.45 -2.96 -0.01; O 0.07 -3.13 -1.15; O 2.32 1.92 -1.65", "imaginary_wavenumber_cm⁻¹": 1136}, "end": {"hydrogen_is": "a hydroxyl", "hydrogen": [{"nearest_O_Å": 0.967, "next_O_Å": 2.42, "between_those_O_Å": 3.3, "nearest_O's_metals": "Ga at 1.91 Å (4 O), Ga at 1.98 Å (5 O), Zn at 2.40 Å (5 O)", "Bader_charge_e": 0.57}], "trapped_electrons": {"of_the_highest_filled_level": "Ga with 3 O has 17% (and gains 0.74 e), Ga with 3 O has 12% (and gains 0.56 e)", "closest_of_those_metals": "Ga–Ga at 2.54 Å, against 3.54 in the perfect film"}}, "end_over_the_start_eV": {"r²SCAN": 0.57, "HSE06": 0.45, "DD-PBE0": 0.37, "HISS": 0.24, "HSE06, relaxed": 0.46}, "barrier_eV": {"r²SCAN": 1.46, "HSE06": 1.54, "DD-PBE0": 1.61, "HISS": 1.72, "HSE06, relaxed": 1.53}, "barrier's_range_across_methods": {"eV": 0.27, "percent_of_their_mean": 17}, "zero-point_change_eV": -0.07, "rates": {"100 °C": {"prefactor_THz": 480.0, "log10_of_the_rate_per_second": {"r²SCAN": -5.0, "HSE06": -6.1, "DD-PBE0": -7.1, "HISS": -8.6, "HSE06, relaxed": -6.0}, "range_in_decades": 3.6, "H's_rate_over_D's": 3.0}, "250 °C": {"prefactor_THz": 200.0, "log10_of_the_rate_per_second": {"r²SCAN": 0.3, "HSE06": -0.5, "DD-PBE0": -1.2, "HISS": -2.3, "HSE06, relaxed": -0.5}, "range_in_decades": 2.6, "H's_rate_over_D's": 2.0}, "400 °C": {"prefactor_THz": 140.0, "log10_of_the_rate_per_second": {"r²SCAN": 3.2, "HSE06": 2.6, "DD-PBE0": 2.1, "HISS": 1.2, "HSE06, relaxed": 2.7}, "range_in_decades": 2.0, "H's_rate_over_D's": 1.7}}}, {"hop": "H moves among the metals", "saddles_on_the_way": 3, "H_moves_Å": [3.19], "film's_change": {"furthest_move": "O by 0.92 Å", "move_over_0.5_Å": "3 O and 2 Zn", "bonds_broken": "1 Ga–O and 2 Zn–O", "bonds_made": "4 Ga–O and 1 Zn–O"}, "saddle": {"its_unstable_mode_moves_most": "H", "hydrogen": [{"nearest_O_Å": 2.42, "its_metals": "Ga at 1.70 Å (4 O)", "Bader_charge_e": -0.49}], "atoms_within_3.5_Å_of_the_moving_H_xyz": "H 0.00 0.00 0.00; Ga -1.49 -0.80 0.08; Zn 1.28 -1.80 0.86; O -0.51 -2.28 0.62; O 0.53 2.27 -0.82; O -2.13 0.47 1.42; Ga 1.54 2.16 0.77; O 1.78 -0.24 -2.15; Ga 0.86 1.31 -2.39; O 0.87 1.43 2.36; O -2.24 -0.92 -1.62; Ga -1.03 1.59 2.26; Ga -1.18 3.17 -0.47"}, "end": {"hydrogen_is": "H on metal", "hydrogen": [{"nearest_O_Å": 2.456, "its_metals": "Ga at 1.65 Å (4 O), Ga at 1.95 Å (4 O)", "Bader_charge_e": -0.45}]}, "end_over_the_start_eV": {"r²SCAN": 1.22, "HSE06": 1.22, "DD-PBE0": 1.19, "HISS": 1.15}, "barrier_eV": {"r²SCAN": 1.5, "HSE06": 1.46, "DD-PBE0": 1.44, "HISS": 1.39, "HSE06, relaxed": 1.47}, "barrier's_range_across_methods": {"eV": 0.11, "percent_of_their_mean": 8}, "notes": ["At the end, relaxing in HSE06 led to another structure, with a move of 0.7 Å, so that has no value.", "It has no rates, as the start or the saddle has another imaginary mode, or the saddle none."]}]}], "note_on_the_runs": "A run of rough relaxations has up to four, with the time of all and the steps of the longest.", "run_times": ["rough r²SCAN relaxations of a search, in our DFT code, 17 runs (174 atoms): 476 to 3,725 s each on 4 vCPUs (AMD EPYC, AMD EPYC 9755, Intel Xeon).", "rough r²SCAN bands, with their saddles and descents, in our DFT code, 22 runs (174 atoms): 178 to 3,223 s each on 8 vCPUs (AMD EPYC, AMD EPYC 9755, Intel Xeon).", "rough r²SCAN bands, with their saddles and descents, in our DFT code, 13 runs (174 atoms): 10 to 66 s each on one H100.", "r²SCAN saddle search and single point, in our DFT code, 3 runs (174 atoms): 14 to 17 s each on one H100.", "single points in HSE06, DD-PBE0, HISS, with the search for lower states, in our DFT code, 6 runs (174 atoms): 41 to 61 s each on one H100.", "HSE06 saddle search and single point, in our DFT code, 3 runs (174 atoms): 29 to 39 s each on one H100.", "r²SCAN relaxation and single point, in our DFT code, 3 runs (174 atoms): 12 to 15 s each on one H100.", "HSE06 relaxation and single point, in our DFT code, 3 runs (174 atoms): 23 to 26 s each on one H100.", "the whole cell's rough r²SCAN force constants, by finite differences, in our DFT code, 4 runs (174 atoms): 196 to 231 s each on one H100."]}